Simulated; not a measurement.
{"formula": "K2TiH2F8", "space_group": "P2_1/c", "property": "effective masses", "method": {"name": "r²SCAN without spin–orbit coupling or phonons, as the bare bands' conductivity masses, averaged over each edge's carriers at 300 K", "program": "The DFT code and BoltzTraP2 26.3.1"}, "notes": ["A carrier's mass is the harmonic mean over directions.", "The distance to the next band is the least at one k-point, among the states within 0.1 eV of the edge.", "A density-of-states mass gives the effective density of states at 300 K, and can lie under the conductivity mass where a band isn't parabolic.", "Values are capped at 50 mₑ. A heavier mass is only rough, and the interpolation's noise can make it far too light.", "Coordinates of k are in the reciprocal axes of the conventional cell.", "The remaining notes are on the crystal's structure and ground state.", "The gap of a halide in r²SCAN is typically 25 to 35% too narrow, by our tests."], "caution": "Some of these results are doubtful; see the notes after them.", "values": {"electron_mass_mₑ": "over 50", "electron_masses_by_direction_mₑ": {"at 4° from c": "over 50", "along b": "over 50", "at 4° from the normal to the bc plane": "over 50"}, "electron_density_of_states_mass_mₑ": 47, "effective_density_of_conduction_states_at_300_K_per_cm3": 8.2e+21, "conduction_bottom_at": "zone-boundary point k = (0.5, 0, 0)", "distance_to_the_next_conduction_band_eV": 0.0, "hole_mass_mₑ": "over 50", "hole_masses_by_direction_mₑ": {"along a": 27, "normal to the ab plane": "over 50", "along b": "over 50"}, "hole_density_of_states_mass_mₑ": 31, "effective_density_of_valence_states_at_300_K_per_cm3": 4.4e+21, "valence_top_at": "zone-boundary point k = (0.5, 0, 0)", "distance_to_the_next_valence_band_eV": 0.0}, "structure": {"cell": {"a": 5.313, "b": 7.976, "c": 8.53, "beta": 92.21}, "sites": [["K", "4e", 0.4299, 0.188, 0.7121], ["Ti", "2a", 0, 0, 0], ["H", "4e", 0.1357, 0.6597, 0.0522], ["F", "4e", 0.0914, 0.2292, 0.9646], ["F", "4e", 0.1776, 0.0036, 0.1918], ["F", "4e", 0.2864, 0.5695, 0.4021], ["F", "4e", 0.2964, 0.6035, 0.0592]], "relaxed_in": "r²SCAN", "starting_structure": "a guess, made by putting other elements into another crystal's structure, and relaxing or resizing it with learned potentials"}, "ground_state": {"method": "r²SCAN", "program": "dft", "energy_above_hull_meV_per_atom": 1, "magnetic_order": "none"}, "notes_on_the_results": {"notes": ["Electrons, whose edge lies at the zone-boundary point k = (0.5, 0, 0): 340 mₑ at 4° from c, 350 along b and 900 at 4° from the normal to the bc plane, with a harmonic mean of 440. Their density-of-states mass, with all bands and valleys, is 47.4 mₑ. At the edge's own wavevector, the next band lies 0.03 eV higher. Among the states within 0.1 eV of the edge, that vertical distance falls to zero.", "Holes, whose edge lies at the zone-boundary point k = (0.5, 0, 0): 27.1 mₑ along a, 200 normal to the ab plane and 2100 along b, with a harmonic mean of 71. Their density-of-states mass, with all bands and valleys, is 31.4 mₑ. At the edge's own wavevector, the next band lies 0.01 eV lower. Among the states within 0.1 eV of the edge, that vertical distance falls to zero."], "on_the_method": {"known_error": "We have no test on bands as narrow as its electrons' and holes', whose masses depend strongly on the functional, and whose real carriers often hop as small polarons."}}, "run_times": {"this_property": ["r²SCAN single point with band energies, 4 runs (26 atoms, 24 k-points): from 10 s (bands at 48 k-points) to 69 s (bands at 320 k-points) on 16 vCPUs (Intel Xeon), summing to 2.3 min.", "BoltzTraP2, band interpolation and Boltzmann transport (26 atoms, 14 bands, 91 irreducible k-points): 5 s on 4 vCPUs (AMD EPYC).", "Together these used 37 vCPU-minutes."]}}